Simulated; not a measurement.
{"property": "nucleation of a metal on a surface: a small cluster, flat against heaped", "metal": "Ag", "atoms": 4, "substrate": "bare wurtzite ZnO(10-10)", "series": ["Ag clusters on bare wurtzite ZnO(10-10), by the number of atoms", "Clusters of 4 atoms on bare wurtzite ZnO(10-10), by the metal", "Clusters of 4 Ag atoms, by the substrate"], "slab": "The slab was cut from the bulk crystal, with 4 bilayers, of which the lowest 2 are held. Its back is bare and relaxed. Its cell has 128 atoms.", "method": "Plane-wave PAW DFT, with a dipole correction, a 2×2 k-mesh shifted off Γ and 0.03 eV of Gaussian smearing, from which the energies are extrapolated to none. r²SCAN+rVV10 (cutoff 570 eV) chose the structures. PBEsol (510 eV) and rev-vdW-DF2 (510 eV) relaxed those again wherever they give a value, with no wider search. All are on r²SCAN+rVV10's lattice. HSE06+D3(BJ) (510 eV) gives single points on r²SCAN+rVV10's structures. In the DFT code each final energy had a search for lower electronic states with collinear spins, which doesn't try every magnetic order. There is no spin–orbit, zero-point or thermal term, and no vibrations were calculated. The free atom is in each method's lowest state, which needn't be the real atom's.", "search": "The learned potentials PET-MAD-S v1.6.0 and PET-OMat-S v1.0.0 (with D3) and a third one relaxed 450 random, grown and altered starts, and any that split or came within 4.3 Å of its periodic image was dropped. r²SCAN+rVV10 at 450 eV on a 1×1 k-mesh shifted off Γ began to relax 16 of their low structures, and went on with 7, of which 4 had the full settings. A potential also chose some of the relaxations' steps, but every structure here ends on DFT's own forces (at most 0.06 eV/Å, or 0.08 in the other relaxed methods).", "definitions": "A cluster is heaped if an atom sits on top of others, or stands over 1.2 Å above one and clearly further from the slab, so an upright one counts. Any other is called flat, and can be tilted, puckered or even three-dimensional. Either may be a saddle. One under which a bond of the slab has parted counts apart, as reacted. Reactions, alloying and defects weren't searched for. But for their difference, the energies are of the lower of flat and heaped, and a positive binding is a gain.", "known_errors": "This method missed our own marks against measurements. In r²SCAN+rVV10, dimers' binding on metals had a median error of 47% (0.09 eV; always guessing the measured median gives 34%), too strong in 6 of 14, with the right sign in 10 of 11 changes over 0.1 eV. Lone atoms' binding, nearly all on metals, had a median error of 26% (0.53 eV; always guessing the measured median gives 15%), too strong in 21 of 26, with the right sign in 48 of 62 changes over 0.1 eV. Whether the flat cluster of six is the lower gave the observed wetting in 50 of 59 pairs, and wrongly said 'wets' in 9 and 'does not wet' in 0, while guessing that metals alone are wetted gets 50. No nitride, silica or passivated face was among these. A search of twice the effort from another seed, on 25 random pairs of this sort, ended over 0.1 eV lower for 8 of 129 structures and as much higher for 1 (by at most 1.2 eV, or 11% of that one's binding against free atoms). It found 6 forms that the first hadn't, and missed 3. With a denser mesh (and a metal one layer thicker) or a wider sheet, the binding per atom of 12 clusters of four against free atoms moved by at most 0.09 eV (2%). Heaped less flat moved by at most 0.11 eV (10% of its mean size), but for one case whose new search missed the lowest heap, by 2.0 eV.", "energies_eV": {"heaped less flat, for the whole cluster (positive if flat is lower)": {"r²SCAN+rVV10": 0.67, "PBEsol": 0.5, "rev-vdW-DF2": 0.42, "HSE06+D3(BJ)": 0.47}, "binding per atom, against lone adatoms": {"r²SCAN+rVV10": 0.87, "PBEsol": 0.92, "rev-vdW-DF2": 0.79, "HSE06+D3(BJ)": 0.86}, "binding of the last atom, against a lone adatom": {"r²SCAN+rVV10": 1.29, "PBEsol": 1.25, "rev-vdW-DF2": 1.16}, "energy per atom over the bulk metal": {"r²SCAN+rVV10": 0.94, "PBEsol": 0.98, "rev-vdW-DF2": 0.83}, "binding per atom, against free atoms": {"r²SCAN+rVV10": 2.23, "PBEsol": 2.11, "rev-vdW-DF2": 1.94, "HSE06+D3(BJ)": 1.99}, "binding against two clusters, of 2 and 2 atoms": {"r²SCAN+rVV10": 0.38, "PBEsol": 0.4, "rev-vdW-DF2": 0.28, "HSE06+D3(BJ)": 0.37}}, "agreement_on_the_sign": {"heaped less flat, for the whole cluster (positive if flat is lower)": "all 4 methods agree", "binding per atom, against lone adatoms": "all 4 methods agree"}, "structures_in_r²SCAN+rVV10": {"surface_cell_ang": [[12.9, 0.0], [0.0, 10.39]], "flat": {"shape": "planar", "raised_atoms": 0, "distances_between_neighbours_ang": [2.63, 2.68, 2.71, 2.88, 3.36], "each_atom's_nearest_in_the_slab_ang": ["O 2.29, Zn 2.55", "O 2.27", "Zn 2.65, O 2.76, O 2.79, Zn 2.80", "Zn 2.71, Zn 2.74"], "heights_over_the_clean_slab's_highest_atom_but_H_ang": [1.77, 1.69, 1.93, 2.19], "largest_move_of_a_slab_atom_but_H_ang": 0.51, "bader_charge_e": 0.44, "atoms'_Hirshfeld_moments_muB": [0.0, 0.0, 0.0, 0.0], "moment_of_the_cell_muB": 0.0, "highest_filled_and_lowest_empty_level_on_the_mesh_from_the_vacuum_eV": [-4.61, -3.7], "binding_within_the_cluster_lifted_off_and_frozen_eV": 4.76, "binding_of_that_frozen_cluster_to_the_slab_eV": 4.15, "distance_to_its_periodic_image_ang": 8.0, "atoms_from_its_middle_ang": ["Ag -2.33 -1.19 -0.12", "Ag 1.03 -1.08 -0.21", "Ag 2.06 1.38 0.03", "Ag -0.76 0.89 0.29"], "nearest_slab_atoms_ang": ["O 0.57 -2.57 -1.86", "O -2.65 -2.64 -1.86", "Zn -2.59 0.76 -1.74", "Zn 0.57 0.76 -2.07", "O 3.73 2.60 -1.79", "O 0.57 2.67 -1.94", "Zn 3.73 0.75 -2.12", "Zn 2.19 -1.92 -2.80", "Zn -1.06 -1.89 -2.75", "O 2.16 0.02 -2.97", "O -1.04 0.05 -2.89", "Zn -4.26 -1.92 -2.70", "Zn 2.19 3.23 -2.77", "O -2.66 2.65 -1.91"]}, "heaped": {"shape": "planar", "raised_atoms": 1, "distances_between_neighbours_ang": [2.57, 2.62, 2.71, 2.71], "each_atom's_nearest_in_the_slab_ang": ["Zn 2.64", "O 2.18", "O 2.26, Zn 2.53", "O 4.61"], "heights_over_the_clean_slab's_highest_atom_but_H_ang": [2.73, 1.96, 1.75, 4.3], "largest_move_of_a_slab_atom_but_H_ang": 0.53, "bader_charge_e": 0.27, "atoms'_Hirshfeld_moments_muB": [0.0, 0.0, 0.0, 0.0], "moment_of_the_cell_muB": 0.0, "highest_filled_and_lowest_empty_level_on_the_mesh_from_the_vacuum_eV": [-4.88, -3.84], "binding_within_the_cluster_lifted_off_and_frozen_eV": 4.71, "binding_of_that_frozen_cluster_to_the_slab_eV": 3.53, "distance_to_its_periodic_image_ang": 6.6, "atoms_from_its_middle_ang": ["Ag -0.55 -0.37 0.05", "Ag 1.33 1.43 -0.72", "Ag -1.07 -2.74 -0.94", "Ag 0.29 1.68 1.62"], "nearest_slab_atoms_ang": ["O 2.10 1.12 -2.73", "O -1.13 -4.19 -2.67", "Zn -1.13 -0.76 -2.50", "Zn 0.45 1.69 -3.64", "Zn 0.46 -3.42 -3.53", "Zn -2.73 -3.43 -3.52", "O -1.11 1.13 -2.74", "Zn 2.04 -0.75 -3.01", "O 0.42 -1.47 -3.66", "O -2.68 -1.48 -3.62"]}}, "states_in_HSE06+D3(BJ)": {"flat": {"moment_of_the_cell_muB": 0.0, "highest_filled_and_lowest_empty_level_on_the_mesh_from_the_vacuum_eV": [-4.65, -3.22]}, "heaped": {"moment_of_the_cell_muB": 0.0, "highest_filled_and_lowest_empty_level_on_the_mesh_from_the_vacuum_eV": [-4.96, -3.39]}, "clean slab": {"band_edges_from_the_vacuum_on_a_2x2_mesh_through_Gamma_eV": [-6.7, -4.17]}, "D3's_part_of_heaped_less_flat_which_can_jump_with_coordination_eV": 0.36}, "lone_adatom": {"binding_against_the_free_atom_eV": {"r²SCAN+rVV10": 1.36, "PBEsol": 1.19, "rev-vdW-DF2": 1.15, "HSE06+D3(BJ)": 1.13}, "in_r²SCAN+rVV10": {"each_atom's_nearest_in_the_slab_ang": ["O 2.23"], "heights_over_the_clean_slab's_highest_atom_but_H_ang": [1.69], "largest_move_of_a_slab_atom_but_H_ang": 0.33, "bader_charge_e": 0.18, "atoms'_Hirshfeld_moments_muB": [0.5], "moment_of_the_cell_muB": 1.0, "highest_filled_and_lowest_empty_level_on_the_mesh_from_the_vacuum_eV": [-4.9, -4.19]}}, "free_atom's_unpaired_electrons": {"r²SCAN+rVV10": 1.0, "PBEsol": 1.0, "rev-vdW-DF2": 1.0, "HSE06+D3(BJ)": 1.0}, "bulk_metal_cohesive_energy_eV": {"r²SCAN+rVV10": 3.17, "PBEsol": 3.09, "rev-vdW-DF2": 2.77}, "clean_slab_in_r²SCAN+rVV10": {"band_edges_from_the_vacuum_on_a_2x2_mesh_through_Gamma_eV": [-5.91, -4.65]}, "other_runs": "Those of the lone adatom, the clean slab and the other references are in this pair's record of two atoms, and each smaller cluster's in its own.", "run_times": ["relaxations with a learned potential, and not DFT, 5 runs (132 atoms): 1 to 15 s each on one shared H100.", "search for a cluster's structures on the learned potential PET-MAD-S v1.6.0 (132 atoms): 640 s on 8 vCPUs (AMD EPYC).", "search for a cluster's structures on the learned potential PET-OMat-S v1.0.0 (132 atoms): 696 s on 8 vCPUs (AMD EPYC).", "r²SCAN+rVV10 points of a first look at a cluster, in the DFT code, 8 runs (132 atoms): 140 to 472 s each on 8 vCPUs (AMD EPYC, AMD EPYC 9755, Intel Xeon).", "r²SCAN+rVV10 points of a first look at a cluster (first steps chosen on PET-MAD-S v1.6.0, corrected to them), in the DFT code, 4 runs (132 atoms): 145 to 446 s each on 8 vCPUs (AMD EPYC, AMD EPYC 9755).", "r²SCAN+rVV10 points of a first look at a cluster (first steps chosen on PET-OMat-S v1.0.0, corrected to them), in the DFT code, 4 runs (132 atoms): 170 to 643 s each on 8 vCPUs (AMD EPYC, AMD EPYC 9755, Intel Xeon).", "r²SCAN+rVV10 points that relax a cluster, in the DFT code, 4 runs (132 atoms): 43 to 138 s each on 8 vCPUs (AMD EPYC, AMD EPYC 9755, Intel Xeon).", "r²SCAN+rVV10 points that relax a cluster (first steps chosen on PET-OMat-S v1.0.0, corrected to them), in the DFT code, 2 runs (132 atoms): 85 to 237 s each on 8 vCPUs (AMD EPYC, Intel Xeon).", "r²SCAN+rVV10 points that relax a cluster (first steps chosen on PET-MAD-S v1.6.0, corrected to them), in the DFT code (132 atoms): 56 s on 8 vCPUs (AMD EPYC 9755).", "r²SCAN+rVV10 points that relax a cluster, with the search for lower states, in the DFT code, 3 runs (132 atoms): 314 to 839 s each on 16 vCPUs (AMD EPYC, Intel Xeon 6975P-C).", "r²SCAN+rVV10 points that relax a cluster, with the search for lower states (first steps chosen on PET-OMat-S v1.0.0, corrected to them), in the DFT code (132 atoms): 568 s on 16 vCPUs (Intel Xeon 6975P-C).", "PBEsol points that relax a cluster, with the search for lower states, in the DFT code, 2 runs (132 atoms): 367 to 545 s each on 16 vCPUs (AMD EPYC, AMD EPYC 9755).", "rev-vdW-DF2 points that relax a cluster, with the search for lower states, in the DFT code, 2 runs (132 atoms): 356 to 601 s each on 16 vCPUs (AMD EPYC, Intel Xeon Platinum 8375C).", "HSE06+D3(BJ) single point of a cluster on its slab, with the search for lower states, in the DFT code, 2 runs (132 atoms): 1,800 to 4,523 s each on 32 vCPUs (AMD EPYC, Intel Xeon).", "r²SCAN+rVV10 single points of a cluster lifted off its slab, with the search for lower states, in the DFT code, 2 runs (4 atoms): 42 to 180 s each on 8 vCPUs (AMD EPYC 9755, Intel Xeon)."]}